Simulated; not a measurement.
{"title": "Al (adatom) + Si (top layer) → Al (top layer) + Si (adatom), on Si(001)-2×1, strained by +3.0% in its plane", "sort": "incorporation of an adatom", "process": "epitaxy on Si from the vapour, or its doping, pretreatment or contamination", "equation": "Al (adatom) + Si (top layer) → Al (top layer) + Si (adatom)", "surface": "Si(001)-2×1, strained by +3.0% in its plane: rows of dimers, eight to a cell. It is clean.", "series": [{"series": "incorporation of an adatom, as the dopant changes (crystal: Si; face: (001)-2×1; cover: none; strain: strained by +3.0% in its plane)", "what_changes": "the dopant", "here": "Al"}, {"series": "incorporation of an adatom, as the strain changes (dopant: Al; crystal: Si; face: (001)-2×1; cover: none)", "what_changes": "the strain", "here": "strained by +3.0% in its plane"}], "method": {"slab": "The slab has 7 atomic layers, and was built, before its strain, at the bulk's r²SCAN+rVV10 lattice constants. Its lowest two layers are held, as is the underside's ending of H. The top's reconstruction and cover were chosen, and weren't tested against others. For this record DFT relaxed all but the 64 held atoms of the slab's 145 (AlSi₁₁₂H₃₂), in a periodic cell of 15.84 by 15.84 Å at 90° (2.51 nm²) that is 25 Å high.", "dft": "Plane-wave PAW DFT in our DFT code, with a cutoff of 510 eV (around which the plane waves fade out), the single k-point (0.25, 0.25), Gaussian smearing of 0.02 eV and a dipole correction. Structures were converged on r²SCAN+rVV10's own forces, to 0.03 eV/Å unless a doubt says otherwise, by our optimiser, in which a learned potential only chooses the next point. Each energy is then a single point with a search for lower electronic states, magnetic ones included. The values in HSE06-D3(BJ), rev-vdW-DF2 and RPBE are such single points on r²SCAN+rVV10's structures, and not those methods' own minima or saddles. RPBE has no dispersion term, so can put a state that dispersion binds, as it does a large adsorbed molecule, far too high.", "search": "Where a state's sites or forms were searched, that was done with the potential PET-MAD (PET-MAD-S 1.6, learned from r²SCAN without spin), with D3(BJ) added. DFT relaxed the lowest few, and its lowest is given, passing over any that were seen to have split or swapped atoms. A lower form may exist.", "warnings": "The optimiser's points go through the program's interface for dynamics, which can warn of a trajectory's energy whenever the search jumps to an unrelated structure. A real change of electronic state at a given structure shows against its single point, and is then listed as a doubt."}, "known_errors": ["This sort of energy hasn't been checked against measurements.", "On our structures, mostly of non-metals, VASP's single points repeated 133 of r²SCAN+rVV10's barriers to 0.008 eV on average (1% of their mean size), and 159 reaction energies to 0.012 eV (1%). A finer k-mesh moved such values by under 0.01 eV on average (under 1%), and by 0.17 eV at most.", "Energies are electronic ones, extrapolated to no smearing, with no zero-point, thermal or entropy terms and no spin–orbit coupling. They hold for this slab and coverage, and the slab's size wasn't varied for this case."], "doubts": ["Some of these results are doubtful; see the notes after them."], "values": [{"quantity": "incorporation energy", "definition": "The change in energy as an adatom of Al and one Si atom of the top layer swap roles, which is negative where that is favoured. Each adatom is in the lowest place that was found near the site, other than those in which it enters the lattice, which can be lower. No path between the two was calculated.", "eV": {"r²SCAN+rVV10": -0.29, "HSE06-D3(BJ)": -0.34, "rev-vdW-DF2": 0.0, "RPBE": -0.03}, "agreement": "The slab's 3 methods with dispersion span 0.34 eV, or 117% of r²SCAN+rVV10's value."}], "notes": ["HSE06-D3(BJ)'s values are less sure, since the program warned of the state “Al as an adatom” and the state “Al in the top layer, and the Si atom that it displaced as an adatom nearby” (dispersion reference change)."], "states": {"about": "All of these are r²SCAN+rVV10's, unless a key names another method. An atom's number is its place in the cell, and a bonded neighbour is any atom within about 1.3 times the sum of the covalent radii, which at a saddle can be a mere contact. Bader's charges are left out where their basins were doubtful, and on a slab with covalent bonds between like atoms, where their signs can mislead. Löwdin's are on another scale, and are too positive by the electrons that their orbitals miss, as their mean shows. Atoms' moments are Hirshfeld's. A slab's gap and edges are those of the whole thin slab at its k-points, surface states and underside included, so they aren't the material's own. Those points omit Γ, so they can overstate even the slab's gap, and serve only to compare states. The dipole is the whole cell's, and is positive where its positive end is on top.", "each": [{"state": "Al as an adatom", "formula": "AlSi₁₁₂H₃₂", "forms_relaxed_by_dft": 4, "bonded_neighbours_Å": {"Al145": "Si7 2.41, Si11 2.61, Si8 2.63", "Si11": "Si12 2.37, Si23 2.40, Si27 2.46, Al145 2.61"}, "loewdin_charges_e": {"Al145": 0.27, "Si11": -0.04, "mean of all atoms": 0.04}, "moments_muB": {"cell": 1.0, "Si12": 0.5, "Si6": 0.43, "Si5": -0.32, "Si15": 0.25}, "gap_eV": {"r²SCAN+rVV10": 0.41, "HSE06-D3(BJ)": 0.65}, "band_edges_from_the_vacuum_eV": {"r²SCAN+rVV10": {"highest_filled": -4.95, "lowest_empty": -4.54}, "HSE06-D3(BJ)": {"highest_filled": -5.03, "lowest_empty": -4.38}}, "dipole_e_Å": -0.04, "positions_Å": "Si7 8.54 3.95 14.62; Si8 11.03 4.17 14.93; Si11 8.83 7.70 14.80; Si12 11.18 7.89 14.55; Si23 8.05 5.90 13.42; Si27 8.04 9.77 13.72; Al145 9.24 5.57 16.25"}, {"state": "Al in the top layer, and the Si atom that it displaced as an adatom nearby", "formula": "AlSi₁₁₂H₃₂", "forms_relaxed_by_dft": 8, "bonded_neighbours_Å": {"Si145": "Si7 2.36, Si3 2.38, Si19 2.41", "Al11": "Si23 2.44, Si27 2.44, Si12 2.46"}, "loewdin_charges_e": {"Si145": -0.03, "Al11": 0.3, "mean of all atoms": 0.04}, "moments_muB": {"cell": 1.0, "Si4": 0.53, "Si12": 0.53, "Si8": -0.52, "Si2": -0.43}, "gap_eV": {"r²SCAN+rVV10": 0.4, "HSE06-D3(BJ)": 0.65}, "band_edges_from_the_vacuum_eV": {"r²SCAN+rVV10": {"highest_filled": -4.95, "lowest_empty": -4.54}, "HSE06-D3(BJ)": {"highest_filled": -5.03, "lowest_empty": -4.39}}, "dipole_e_Å": -0.05, "positions_Å": "Si3 8.79 0.18 14.80; Si7 8.79 3.73 14.77; Al11 8.85 7.85 14.57; Si12 11.29 7.90 14.83; Si19 7.95 1.93 13.36; Si23 7.97 5.73 13.75; Si27 7.96 9.94 13.67; Si145 7.54 1.97 15.74"}]}, "notes_on_the_results": {"doubts": ["In at least one state a bare dimer is flat, with opposed spins, where the clean face's are buckled. ", "As DFT relaxed the state “Al as an adatom”, Si12–Al145 parted."]}, "run_times": ["relaxations with the learned potential PET-MAD and D3(BJ), 2 runs (145 atoms): 276 to 380 s each on 8 vCPUs (AMD EPYC, Intel Xeon).", "r²SCAN+rVV10 relaxation in our DFT code, with the learned potential PET-MAD choosing the steps, 12 runs (145 atoms): 460 to 6,706 s each on 16 vCPUs (AMD EPYC, Intel Xeon).", "r²SCAN+rVV10 single point in our DFT code, with a search for lower electronic states, 12 runs (145 atoms): 297 to 1,308 s each on 16 vCPUs (AMD EPYC, Intel Xeon).", "rev-vdW-DF2 single point in our DFT code, with a search for lower electronic states, 2 runs (145 atoms): 318 to 766 s each on 16 vCPUs (AMD EPYC, Intel Xeon).", "RPBE single point in our DFT code, with a search for lower electronic states, 2 runs (145 atoms): 165 to 287 s each on 16 vCPUs (AMD EPYC).", "HSE06-D3(BJ) single point in our DFT code, with a search for lower electronic states (145 atoms): 1,434 s on 16 vCPUs (Intel Xeon 6975P-C).", "HSE06-D3(BJ) single point in our DFT code, with a search for lower electronic states (145 atoms): 30 s on one H100."]}